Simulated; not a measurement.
{"material": "R-3c FeBO₃(0001) on P-3m1 HfS₂(0001)", "family": "junctions of semiconductors and insulators", "design": {"substrate": "HfS2", "film": "FeBO3", "fit": 1}, "method": "One abrupt interface between two stoichiometric slabs in vacuum, at 0 K, with the film strained to the substrate. Indices are on the axes of each space group's standard setting. Each crystal was relaxed beforehand in r²SCAN+rVV10 in VASP. The learned potential PET-MAD ranked its faces and endings, and with D3 chose the arrangement, and but for magnetic metals and some other magnets set the film's thinning and inner displacements and each slab's far face, which DFT holds as they are. r²SCAN+rVV10 in our DFT code (PAW, 480 eV, dipole correction) relaxed up to 6 Å on each side of the interface, and the same atoms of each slab alone, for up to three pairs of endings. The values are those of the pair with the highest work of separation less the cost of its two cuts, which is the potential's less what the bare slabs gain in DFT. Band edges are those of the unstrained bulk crystals in HSE06, plus any spin–orbit shift from r²SCAN in VASP, lined up by the atoms' potentials in each slab's middle, and followed to the interface along any field there.", "check_against_measurements": {"summary": "The valence offsets were compared with published measurements on 103 pairs, whatever face was measured, and the conduction offsets on 40, many of them derived from measured gaps. They were 0.91 and 0.93 eV off (root mean square). Half of the valence offsets were within 0.38 eV, but 19 missed by over 1 eV, and the worst by 3.9 eV. Sorted afterwards, those with a face that is said to be made neutral by a partly filled plane, or with a warning of a field, did no better than predicting no change, and those with a gap of over 6 eV were about 1.2 eV off. The work and the dipole are unchecked. About a fifth of the library was added after this comparison: most of its magnets, ordered alloys and semimetals, every crystal of over 24 atoms, and those with Pr, Nd or a noble gas.", "properties": {"valence offset": {"bar": "missed, with a mean error in a change of 0.92 eV, against a bar of 0.35 and 1.76 for predicting no change", "least_change_taken_as_resolved": "0.95 eV"}, "conduction offset": {"bar": "missed, with a mean error in a change of 0.70 eV, against a bar of 0.35 and 1.42 for predicting no change", "least_change_taken_as_resolved": "0.95 eV"}}}, "known_limit": "Our DFT code often warns that a k-mesh, which is shifted off Γ, lacks the crystal's symmetry. For 107 bulk crystals with that warning, the HSE06 gaps were within 0.1 eV of VASP's. Its effect on the slabs is untested.", "warnings": ["HSE06 can miss a magnet's gap by over 1 eV. It makes those of iron(III)'s and chromium(III)'s oxides too wide, and those of manganese(II)'s compounds too narrow.", "Nothing tests how far the two crystals would react in time, or whether this interface could be grown. Other faces, endings or oxygen contents can give very different values."], "caution": "Some of these results are doubtful; see the notes after them.", "substrate": {"formula": "HfS2", "space_group": "P-3m1", "lattice_lengths_A": [3.63, 3.63, 5.885], "face": "(0001)", "cells_in_the_ending": 1, "outer_planes_before_relaxing": "S, Hf at 1.4 Å, S at 2.9 Å", "on_the_relaxed_bare_face": "each element's outermost atom lies at a depth of 0.0 Å for S and 1.4 Å for Hf", "hse06_gap_eV": 1.85, "r2scan_rvv10_gap_without_spin_orbit_coupling_eV": 1.33, "spin_orbit_coupling_included": true, "bare_ionisation_energy_eV": 6.81, "bare_electron_affinity_eV": 4.96}, "film": {"formula": "FeBO3", "space_group": "R-3c", "lattice_lengths_A": [4.614, 4.614, 14.378], "face": "(0001)", "cells_in_the_ending": 2, "outer_planes_before_relaxing": "BO₃, Fe₂ at 1.2 Å, B₂O₆ at 2.4 Å", "on_the_relaxed_bare_face": "each element's outermost atom lies at a depth of 0.0 Å for O, 0.0 Å for B and 1.1 Å for Fe", "space_group_note": "The group is that without the spins. The cell was relaxed in a magnetic order of lower symmetry.", "note": "The lattice lengths are the unstrained crystal's, and the bare levels the strained film's.", "hse06_gap_eV": 3.73, "r2scan_rvv10_gap_without_spin_orbit_coupling_eV": 1.78, "spin_orbit_coupling_included": false, "bare_ionisation_energy_eV": 8.98, "bare_electron_affinity_eV": 5.24}, "fit": "4 cells of FeBO₃(0001) on 7 of HfS₂(0001), with [11-20] along [5-4-10], in 79.9 Å² and 244 atoms; the film is strained by +4.1% and +4.1% in the plane and −2.1% along its normal", "values": {"valence_offset_eV": -2.09, "conduction_offset_eV": -0.21, "work_of_separation_J_per_m2": 0.22, "shortest_distance_across_A": 2.86, "interface_dipole_eV": 0.08, "alignment": "staggered (type II), with the lower conduction edge in FeBO₃ and the higher valence edge in HfS₂"}, "standard_errors": {}, "definitions": {"valence_offset_eV": "The film's valence edge less the substrate's.", "conduction_offset_eV": "The film's conduction edge less the substrate's.", "work_of_separation_J_per_m2": "The energy to part the interface into two relaxed slabs, with the film still strained.", "shortest_distance_across_A": "The shortest distance between an atom of the substrate and one of the film.", "interface_dipole_eV": "How far joining raises the film's levels against the substrate's, from where a common vacuum level puts them."}, "search": ["the learned potential PET-MAD, with D3's dispersion, relaxed 32 placings, and has a work of separation of 0.25 J/m² for this one", "HfS₂ ends, before relaxing and in one cell of its face, in S, Hf at 1.4 Å, S at 2.9 Å", "FeBO₃(0001) is made neutral by a partly filled outer plane, and ends, before relaxing and in 2 cells of its face, in BO₃, Fe₂ at 1.2 Å, B₂O₆ at 2.4 Å", "the potential has no spin, and was given Ga in place of Fe"], "other_endings": [], "bonding": "shortest distance across 2.86 Å (B–S, the film's atom first); contacts within 1.17 times their covalent radii and 0.7 Å of both atoms' shortest: none", "magnetism": ["bulk FeBO₃ is antiferromagnetic, with 4.1 µB on Fe, which came lowest from 6 collinear starts in VASP's r²SCAN before it was relaxed, by 56 meV for each magnetic atom; longer and non-collinear orders weren't tried, and the real crystal's may differ", "in our DFT code's spheres, which differ from VASP's, its magnetic atoms nearest the interface have 3.6 µB on Fe, against 3.6 µB on Fe at the bare face; inside the slab they have 3.9 to 4.0 µB on Fe", "FeBO₃'s cells are counted as magnetic ones, and its slab's moments needn't cancel", "with spins started as in the bulk, the joined cell has 0.0 µB, and its parts 0.0"], "moments_of_the_structures_atoms_bohr_magnetons": [0.0, 0.0, 0.0, 0.0, -0.0, 0.0, -0.0, -0.0, -0.0, -0.0, -0.0, -0.0, 0.0, -0.0, 0.0, 0.0, -0.0, 0.0, -0.0, -0.0, -0.0, -0.0, -0.0, -0.0, 0.0, -0.0, 0.0, 0.0, -0.0, 0.0, -0.0, -0.0, -0.0, -0.0, -0.0, -0.0, 0.0, -0.0, 0.0, 0.0, -0.0, 0.0, -0.0, -0.0, -0.0, -0.0, -0.0, -0.0, 0.0, -0.0, 0.0, 0.0, -0.0, 0.0, -0.0, -0.0, -0.0, -0.0, -0.0, -0.0, 0.0, 0.0, 0.0, 0.0, -0.0, 0.0, -0.0, -0.0, -0.0, -0.0, -0.0, -0.0, 0.0, 0.0, 0.0, 0.0, -0.0, 0.0, -0.0, -0.0, -0.0, -0.0, -0.0, -0.0, 0.01, 0.24, 0.2, 0.19, 3.57, 3.6, -0.0, 0.03, 0.02, 0.03, 0.0, -0.1, 0.01, -0.04, -3.91, -3.88, -0.0, 0.04, -0.0, -0.0, 0.0, -0.01, -0.0, 0.0, 3.94, 3.93, 0.0, -0.0, -0.0, 0.0, -0.0, 0.0, 0.0, -0.0, -3.98, -3.98, 0.0, -0.0, 0.0, -0.0, 0.0, -0.0, -0.0, -0.0, 3.97, 3.97, 0.0, -0.0, -0.0, 0.0, 0.0, 0.0, 0.0, -0.0, -3.95, -3.96, -0.0, 0.0, -0.03, -0.0, 0.0, 0.0, 0.01, -0.01, 3.89, 3.93, -0.0, -0.01, 0.07, -0.04, -0.0, -0.0, -0.03, 0.05, -3.64, -3.59, -0.25, -0.2, -0.01, -0.19, 0.01, 0.24, 0.2, 0.19, 3.57, 3.6, -0.0, 0.03, 0.02, 0.03, 0.0, -0.1, 0.01, -0.04, -3.91, -3.88, -0.0, 0.04, -0.0, -0.0, 0.0, -0.01, -0.0, 0.0, 3.94, 3.93, 0.0, -0.0, -0.0, 0.0, -0.0, 0.0, 0.0, -0.0, -3.98, -3.98, 0.0, -0.0, 0.0, -0.0, 0.0, -0.0, -0.0, -0.0, 3.97, 3.97, 0.0, -0.0, -0.0, 0.0, 0.0, 0.0, 0.0, 0.0, -3.95, -3.96, -0.0, 0.0, -0.03, -0.0, 0.0, 0.0, 0.01, -0.01, 3.92, 3.94, 0.0, -0.01, 0.09, -0.03, -0.0, -0.0, -0.03, 0.06, -3.63, -3.58, -0.25, -0.2, -0.01, -0.19], "structure": {"cell_A": [[-1.815, 9.431, 0.0], [-7.26, -6.287, 0.0], [0.0, 0.0, 56.0]], "symbols": "S Hf S S Hf S S Hf S S Hf S S Hf S S Hf S S Hf S S Hf S S Hf S S Hf S S Hf S S Hf S S Hf S S Hf S S Hf S S Hf S S Hf S S Hf S S Hf S S Hf S S Hf S S Hf S S Hf S S Hf S S Hf S S Hf S S Hf S S Hf S B O O O Fe Fe B O O O B O O O Fe Fe B O O O B O O O Fe Fe B O O O B O O O Fe Fe B O O O B O O O Fe Fe B O O O B O O O Fe Fe B O O O B O O O Fe Fe B O O O B O O O Fe Fe O O B O B O O O Fe Fe B O O O B O O O Fe Fe B O O O B O O O Fe Fe B O O O B O O O Fe Fe B O O O B O O O Fe Fe B O O O B O O O Fe Fe B O O O B O O O Fe Fe B O O O B O O O Fe Fe O O B O", "substrate_atoms": 84, "positions_from_the_learned_potential_A": [[-3.63, -2.1, 7.21], [-5.45, -3.16, 8.64], [-5.45, -1.06, 10.08], [-3.63, -2.1, 13.09], [-5.44, -3.14, 14.52], [-5.44, -1.05, 15.96], [-3.63, -2.1, 18.97], [-5.44, -3.14, 20.41], [-5.44, -1.05, 21.85], [-3.61, -2.12, 24.86], [-5.42, -3.16, 26.31], [-5.42, -1.05, 27.73], [-5.45, 1.04, 7.21], [-7.27, -0.01, 8.64], [-7.26, 2.09, 10.08], [-5.44, 1.05, 13.09], [-7.26, 0.0, 14.52], [-7.26, 2.1, 15.96], [-5.44, 1.05, 18.97], [-7.26, 0.0, 20.41], [-7.26, 2.1, 21.85], [-5.44, 1.02, 24.84], [-7.24, -0.02, 26.32], [-7.23, 2.1, 27.73], [-1.82, 1.04, 7.21], [-3.64, -0.01, 8.64], [-3.63, 2.09, 10.08], [-1.81, 1.05, 13.09], [-3.63, 0.0, 14.52], [-3.63, 2.1, 15.96], [-1.81, 1.05, 18.97], [-3.63, 0.0, 20.41], [-3.63, 2.1, 21.85], [-1.78, 1.03, 24.85], [-3.61, -0.02, 26.28], [-3.62, 2.09, 27.65], [-3.63, 4.18, 7.21], [-5.45, 3.13, 8.64], [-5.45, 5.23, 10.08], [-3.63, 4.19, 13.09], [-5.44, 3.14, 14.52], [-5.44, 5.24, 15.96], [-3.63, 4.19, 18.97], [-5.44, 3.14, 20.41], [-5.44, 5.24, 21.85], [-3.59, 4.2, 24.84], [-5.43, 3.13, 26.25], [-5.43, 5.2, 27.69], [-7.26, 4.18, 7.21], [-1.82, 9.42, 8.64], [-7.26, -4.2, 10.08], [-7.26, 4.19, 13.09], [0.0, 0.0, 14.52], [-7.26, -4.19, 15.96], [-7.26, 4.19, 18.97], [0.0, 0.0, 20.41], [-7.26, -4.19, 21.85], [-7.27, 4.19, 24.84], [-9.06, 3.13, 26.31], [-7.24, -4.2, 27.75], [-7.26, -2.1, 7.21], [-1.82, 3.13, 8.64], [-1.82, 5.23, 10.08], [-7.26, -2.1, 13.09], [-1.81, 3.14, 14.52], [-1.81, 5.24, 15.96], [-7.26, -2.1, 18.97], [-1.81, 3.14, 20.41], [-1.81, 5.24, 21.85], [-7.24, -2.1, 24.86], [-1.79, 3.13, 26.29], [-1.8, 5.22, 27.75], [-1.82, 7.33, 7.21], [-3.64, 6.27, 8.64], [-1.82, -1.06, 10.08], [-1.81, 7.33, 13.09], [-3.63, 6.29, 14.52], [-1.81, -1.05, 15.96], [-1.81, 7.33, 18.97], [-3.63, 6.29, 20.41], [-1.81, -1.05, 21.85], [-1.79, 7.32, 24.88], [-3.62, 6.27, 26.33], [-1.8, -1.05, 27.73], [-3.09, 4.78, 48.72], [-0.78, -0.14, 48.71], [-3.98, 3.75, 48.79], [-2.64, 1.34, 48.65], [-7.02, -6.01, 47.31], [-3.86, 2.28, 47.74], [-5.91, 3.94, 46.65], [-8.42, 1.7, 46.54], [-6.36, -0.32, 46.74], [-2.1, 5.81, 46.3], [-2.29, 7.17, 46.41], [-4.01, 0.12, 46.42], [-3.55, 7.72, 46.38], [-5.65, 2.55, 46.75], [-6.75, 1.37, 45.42], [-3.32, 4.55, 45.31], [-4.13, 1.91, 44.2], [-2.4, 8.84, 44.2], [-2.82, 1.45, 44.18], [-7.94, 0.13, 44.22], [-8.61, 3.47, 44.2], [-5.19, 0.99, 44.24], [-7.28, 3.02, 44.29], [-4.41, 3.27, 44.21], [-2.29, 7.15, 43.09], [-5.92, 4.0, 43.09], [-6.83, 1.39, 41.92], [-2.13, 5.45, 41.92], [-8.16, 1.84, 41.92], [-2.92, 3.15, 41.91], [-3.2, 4.53, 41.92], [-5.76, 2.31, 41.92], [-3.62, 0.27, 41.92], [-6.55, 0.01, 41.91], [-8.64, 3.48, 40.75], [-4.1, 1.91, 40.75], [-5.92, 4.0, 39.58], [-3.35, 6.23, 39.57], [-4.58, 3.55, 39.57], [-2.56, 8.53, 39.58], [-2.29, 7.15, 39.58], [-6.98, 3.08, 39.57], [-8.21, 0.4, 39.57], [-5.28, 0.67, 39.58], [-3.2, 4.53, 38.4], [-6.83, 1.38, 38.4], [-8.64, 3.48, 37.23], [-3.04, 2.83, 37.23], [-1.81, 5.51, 37.23], [-3.83, 0.53, 37.22], [-4.1, 1.91, 37.23], [-6.67, -0.31, 37.23], [-5.44, 2.36, 37.23], [-8.37, 2.1, 37.22], [-2.29, 7.15, 36.06], [-5.92, 4.0, 36.06], [-6.85, 1.36, 34.93], [-4.22, 3.63, 34.96], [-5.53, 0.91, 34.94], [-2.51, 1.18, 34.95], [-3.17, 4.54, 34.93], [-7.92, 0.46, 34.84], [-0.93, -0.65, 34.9], [-7.13, 2.73, 34.91], [-3.99, 1.96, 33.85], [-8.69, 3.47, 33.76], [-2.26, 7.1, 32.43], [-4.04, 0.26, 32.79], [-3.52, 7.6, 32.64], [-5.59, 2.69, 32.82], [-5.92, 4.02, 32.73], [-8.41, 1.71, 32.34], [-6.37, -0.37, 32.59], [-2.02, 5.71, 32.37], [-2.59, -0.07, 31.49], [-6.59, 1.38, 31.81], [-5.42, 1.34, 30.46], [-4.21, 3.4, 30.48], [-4.18, 2.03, 30.48], [-2.97, 1.38, 30.45], [-2.18, 0.06, 48.72], [-1.68, 4.57, 48.71], [-3.07, -0.96, 48.79], [-3.55, 6.05, 48.65], [-7.93, -1.3, 47.31], [-2.95, -2.43, 47.74], [-5.0, -0.78, 46.65], [-7.51, -3.01, 46.54], [-7.27, 4.4, 46.74], [-1.19, 1.1, 46.3], [-1.38, 2.46, 46.41], [-4.92, 4.84, 46.42], [-2.65, 3.01, 46.38], [-4.75, -2.16, 46.75], [-5.85, -3.35, 45.42], [-2.42, -0.16, 45.31], [-5.04, 6.62, 44.2], [-1.5, 4.13, 44.2], [-3.73, 6.16, 44.18], [-7.04, -4.59, 44.22], [-7.7, -1.25, 44.2], [-6.1, 5.71, 44.24], [-6.37, -1.69, 44.29], [-3.5, -1.44, 44.21], [-1.38, 2.43, 43.09], [-5.01, -0.71, 43.09], [-5.92, -3.33, 41.92], [-1.23, 0.73, 41.92], [-7.25, -2.88, 41.92], [-2.01, -1.56, 41.91], [-2.29, -0.19, 41.92], [-4.86, -2.41, 41.92], [-4.53, 4.98, 41.92], [-5.64, -4.71, 41.91], [-7.73, -1.24, 40.75], [-5.01, 6.62, 40.75], [-5.01, -0.71, 39.58], [-2.44, 1.51, 39.57], [-3.68, -1.17, 39.57], [-1.65, 3.81, 39.58], [-1.38, 2.43, 39.58], [-6.07, -1.63, 39.57], [-7.31, -4.31, 39.57], [-6.19, 5.38, 39.58], [-2.29, -0.19, 38.4], [-5.92, -3.33, 38.4], [-7.73, -1.23, 37.23], [-3.95, 7.54, 37.23], [-0.9, 0.79, 37.23], [-4.74, 5.25, 37.22], [-5.01, 6.63, 37.23], [-7.58, 4.4, 37.23], [-4.53, -2.35, 37.23], [-7.46, -2.61, 37.22], [-1.38, 2.43, 36.06], [-5.01, -0.71, 36.06], [-5.93, -3.34, 34.95], [-3.3, -1.1, 34.96], [-4.62, -3.81, 34.95], [-3.42, 5.91, 34.91], [-2.25, -0.19, 34.95], [-7.01, -4.25, 34.87], [-1.85, 4.09, 34.9], [-6.22, -1.98, 34.92], [-4.91, 6.68, 33.84], [-7.79, -1.27, 33.74], [-1.36, 2.35, 32.52], [-4.95, 5.0, 32.75], [-2.61, 2.81, 32.75], [-4.7, -2.05, 32.84], [-5.02, -0.71, 32.74], [-7.54, -2.99, 32.41], [-7.27, 4.36, 32.61], [-1.05, 0.97, 32.47], [-3.54, 4.78, 31.4], [-5.75, -3.34, 31.84], [-4.66, -3.38, 30.43], [-3.49, -1.3, 30.51], [-3.43, -2.65, 30.43], [-4.03, 6.16, 30.33]], "relaxed_positions_A": [[-3.63, -2.1, 7.21], [-5.45, -3.16, 8.64], [-5.45, -1.06, 10.08], [-3.63, -2.1, 13.09], [-5.44, -3.14, 14.52], [-5.44, -1.05, 15.96], [-3.63, -2.1, 18.97], [-5.44, -3.14, 20.41], [-5.44, -1.05, 21.85], [-3.63, -2.14, 24.81], [-5.44, -3.18, 26.26], [-5.43, -1.08, 27.69], [-5.45, 1.04, 7.21], [-7.27, -0.01, 8.64], [-7.26, 2.09, 10.08], [-5.44, 1.05, 13.09], [-7.26, 0.0, 14.52], [-7.26, 2.1, 15.96], [-5.44, 1.05, 18.97], [-7.26, 0.0, 20.41], [-7.26, 2.1, 21.85], [-5.46, 0.99, 24.79], [-7.25, -0.04, 26.27], [-7.25, 2.07, 27.68], [-1.82, 1.04, 7.21], [-3.64, -0.01, 8.64], [-3.63, 2.09, 10.08], [-1.81, 1.05, 13.09], [-3.63, 0.0, 14.52], [-3.63, 2.1, 15.96], [-1.81, 1.05, 18.97], [-3.63, 0.0, 20.41], [-3.63, 2.1, 21.85], [-1.8, 1.01, 24.8], [-3.63, -0.04, 26.23], [-3.64, 2.06, 27.61], [-3.63, 4.18, 7.21], [-5.45, 3.13, 8.64], [-5.45, 5.23, 10.08], [-3.63, 4.19, 13.09], [-5.44, 3.14, 14.52], [-5.44, 5.24, 15.96], [-3.63, 4.19, 18.97], [-5.44, 3.14, 20.41], [-5.44, 5.24, 21.85], [-3.61, 4.17, 24.79], [-5.45, 3.11, 26.18], [-5.44, 5.17, 27.65], [-7.26, 4.18, 7.21], [-1.82, 9.42, 8.64], [-7.26, -4.2, 10.08], [-7.26, 4.19, 13.09], [0.0, 0.0, 14.52], [-7.26, -4.19, 15.96], [-7.26, 4.19, 18.97], [0.0, 0.0, 20.41], [-7.26, -4.19, 21.85], [-7.28, 4.17, 24.79], [-9.07, 3.1, 26.25], [-7.26, -4.23, 27.7], [-7.26, -2.1, 7.21], [-1.82, 3.13, 8.64], [-1.82, 5.23, 10.08], [-7.26, -2.1, 13.09], [-1.81, 3.14, 14.52], [-1.81, 5.24, 15.96], [-7.26, -2.1, 18.97], [-1.81, 3.14, 20.41], [-1.81, 5.24, 21.85], [-7.25, -2.13, 24.82], [-1.81, 3.11, 26.23], [-1.81, 5.19, 27.7], [-1.82, 7.33, 7.21], [-3.64, 6.27, 8.64], [-1.82, -1.06, 10.08], [-1.81, 7.33, 13.09], [-3.63, 6.29, 14.52], [-1.81, -1.05, 15.96], [-1.81, 7.33, 18.97], [-3.63, 6.29, 20.41], [-1.81, -1.05, 21.85], [-1.81, 7.29, 24.82], [-3.63, 6.25, 26.26], [-1.81, -1.08, 27.68], [-3.1, 4.79, 48.83], [-0.79, -0.13, 48.81], [-3.99, 3.76, 48.9], [-2.65, 1.35, 48.75], [-7.03, -6.0, 47.41], [-3.87, 2.3, 47.84], [-5.92, 3.95, 46.76], [-8.43, 1.71, 46.65], [-6.37, -0.31, 46.84], [-2.1, 5.82, 46.41], [-2.3, 7.18, 46.51], [-4.02, 0.13, 46.53], [-3.56, 7.74, 46.49], [-5.66, 2.56, 46.85], [-6.76, 1.38, 45.52], [-3.33, 4.56, 45.41], [-4.14, 1.92, 44.31], [-2.41, 8.85, 44.3], [-2.83, 1.46, 44.29], [-7.95, 0.14, 44.33], [-8.62, 3.48, 44.31], [-5.2, 1.01, 44.35], [-7.29, 3.04, 44.39], [-4.41, 3.28, 44.31], [-2.3, 7.16, 43.2], [-5.93, 4.02, 43.2], [-6.83, 1.4, 42.03], [-2.14, 5.46, 42.03], [-8.17, 1.85, 42.02], [-2.93, 3.16, 42.02], [-3.2, 4.54, 42.03], [-5.77, 2.32, 42.03], [-3.63, 0.28, 42.02], [-6.56, 0.02, 42.02], [-8.65, 3.49, 40.85], [-4.11, 1.92, 40.85], [-5.92, 4.02, 39.68], [-3.36, 6.24, 39.68], [-4.59, 3.56, 39.68], [-2.57, 8.54, 39.68], [-2.29, 7.16, 39.68], [-6.99, 3.09, 39.68], [-8.22, 0.42, 39.68], [-5.29, 0.68, 39.68], [-3.2, 4.54, 38.51], [-6.83, 1.4, 38.51], [-8.65, 3.49, 37.34], [-3.05, 2.84, 37.34], [-1.81, 5.52, 37.33], [-3.84, 0.54, 37.33], [-4.11, 1.92, 37.34], [-6.68, -0.3, 37.34], [-5.44, 2.37, 37.33], [-8.37, 2.11, 37.33], [-2.29, 7.16, 36.16], [-5.92, 4.01, 36.16], [-6.84, 1.39, 35.01], [-4.23, 3.64, 35.04], [-5.54, 0.92, 35.03], [-2.52, 1.19, 35.02], [-3.18, 4.54, 35.02], [-7.91, 0.48, 34.94], [-0.96, -0.64, 35.0], [-7.12, 2.75, 34.99], [-4.01, 1.97, 33.89], [-8.71, 3.47, 33.79], [-2.27, 7.14, 32.54], [-4.04, 0.26, 32.8], [-3.56, 7.6, 32.71], [-5.59, 2.68, 32.82], [-5.93, 4.02, 32.76], [-8.48, 1.78, 32.44], [-6.36, -0.34, 32.64], [-1.99, 5.77, 32.51], [-2.54, -0.1, 31.53], [-6.64, 1.41, 31.8], [-5.43, 1.38, 30.46], [-4.15, 3.37, 30.43], [-4.17, 2.01, 30.42], [-3.0, 1.31, 30.47], [-2.19, 0.07, 48.83], [-1.69, 4.58, 48.81], [-3.08, -0.95, 48.9], [-3.55, 6.07, 48.75], [-7.93, -1.28, 47.41], [-2.96, -2.42, 47.84], [-5.01, -0.77, 46.76], [-7.52, -3.0, 46.65], [-7.28, 4.41, 46.84], [-1.2, 1.11, 46.41], [-1.39, 2.47, 46.51], [-4.93, 4.85, 46.53], [-2.65, 3.02, 46.49], [-4.75, -2.15, 46.85], [-5.86, -3.34, 45.52], [-2.42, -0.15, 45.41], [-5.05, 6.64, 44.31], [-1.5, 4.14, 44.3], [-3.74, 6.17, 44.29], [-7.05, -4.57, 44.33], [-7.71, -1.24, 44.31], [-6.1, 5.72, 44.35], [-6.38, -1.68, 44.39], [-3.51, -1.43, 44.31], [-1.39, 2.44, 43.2], [-5.02, -0.7, 43.2], [-5.93, -3.32, 42.03], [-1.23, 0.74, 42.03], [-7.26, -2.86, 42.02], [-2.02, -1.55, 42.02], [-2.3, -0.17, 42.03], [-4.86, -2.4, 42.03], [-4.54, 4.99, 42.02], [-5.65, -4.7, 42.02], [-7.74, -1.22, 40.85], [-5.02, 6.63, 40.85], [-5.02, -0.7, 39.68], [-2.45, 1.52, 39.68], [-3.69, -1.16, 39.68], [-1.66, 3.82, 39.68], [-1.39, 2.44, 39.68], [-6.08, -1.62, 39.68], [-7.32, -4.3, 39.68], [-6.2, 5.39, 39.68], [-2.3, -0.18, 38.51], [-5.93, -3.32, 38.51], [-7.74, -1.22, 37.34], [-3.96, 7.56, 37.34], [-0.91, 0.8, 37.33], [-4.74, 5.26, 37.33], [-5.02, 6.64, 37.34], [-7.59, 4.41, 37.34], [-4.54, -2.34, 37.33], [-7.47, -2.6, 37.33], [-1.39, 2.44, 36.16], [-5.02, -0.7, 36.16], [-5.94, -3.33, 35.01], [-3.32, -1.08, 35.05], [-4.63, -3.79, 35.03], [-3.43, 5.91, 35.01], [-2.27, -0.17, 35.03], [-7.0, -4.23, 34.96], [-1.87, 4.09, 35.0], [-6.21, -1.96, 34.99], [-4.92, 6.69, 33.89], [-7.81, -1.25, 33.79], [-1.38, 2.41, 32.57], [-4.95, 4.99, 32.78], [-2.67, 2.86, 32.74], [-4.7, -2.04, 32.83], [-5.02, -0.7, 32.77], [-7.59, -2.94, 32.46], [-7.26, 4.38, 32.65], [-1.07, 1.05, 32.55], [-3.46, 4.67, 31.49], [-5.77, -3.31, 31.83], [-4.62, -3.32, 30.46], [-3.34, -1.34, 30.45], [-3.36, -2.69, 30.41], [-4.0, 6.04, 30.4]], "largest_force_eV_per_A": 0.054}, "notes_on_the_results": {"warnings": ["In the slab of FeBO₃, the elements' potentials have shifted from the bulk's by amounts that differ by 0.26 eV, and their mean places its edges.", "Alone, the slab of FeBO₃ has states deep in its gap, as a face that isn't fully reconstructed does. Its bare levels, the dipole and the work may therefore be far from a real surface's, and so may the line-up where the crystals hardly bond."]}, "run_times": ["structure search with the learned potential PET-MAD and D3 (244 atoms): 998 s on 16 vCPUs (AMD EPYC).", "r²SCAN+rVV10 potentials and edges of a bulk crystal in our DFT code, 2 runs (3 to 10 atoms): 5 to 12 s each on 16 vCPUs (AMD EPYC).", "HSE06 band edges of a bulk crystal in our DFT code, 2 runs (3 to 10 atoms): 8 to 19 s each on 16 vCPUs (AMD EPYC).", "r²SCAN+rVV10 relaxation of a slab in our DFT code, 3 runs (84 to 244 atoms): 29 to 3,872 s each on 16 vCPUs (AMD EPYC).", "r²SCAN+rVV10 single point of a slab in our DFT code, 3 runs (84 to 244 atoms): 50 to 612 s each on 16 vCPUs (AMD EPYC)."]}